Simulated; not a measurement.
{"material": "amorphous Si₄₃Al₂₃Sc₂₃Y₁₁ oxynitride with 26% N", "family": "silicate, aluminate and oxynitride glasses", "design": {"Al": 23, "Mg": 0, "Sr": 0, "La": 0, "Y": 11, "Sc": 23, "Ta": 0, "Ti": 0, "nitrogen": 26}, "nominal_atomic_percent": {"Si": 17.08, "Al": 9.13, "Sc": 9.13, "Y": 4.37, "O": 44.61, "N": 15.67}, "method": "One small cell of this glass, which a learned potential quenched from the melt. r²SCAN in the DFT code relaxed the atoms without spin, in a cell whose volume the potential had set, and HSE06 was run on the result. A gap lies between a cell's highest filled and lowest empty levels at Γ, so tail and defect states count. The formation energy is from the elements' crystals and O₂ and N₂ molecules, with no correction. The quench is many orders of magnitude faster than any real melt's, and the glass has no hydrogen or pores, so a deposited film may be denser or lighter. This composition may crystallise, unmix or lose nitrogen when it is really melted.", "check_against_measurements": "None of these values has been checked against measurements.", "atoms_in_the_cell": {"Al": 7, "N": 12, "O": 35, "Sc": 7, "Si": 13, "Y": 4}, "shows_crystalline_order": false, "formation_energy_ev_per_atom": -2.725, "r2scan_gap_ev": 3.362, "hse06_gap_ev": 4.403, "relaxation": {"converged": true, "steps": 8, "energy_change_ev": -0.159, "largest_force_left_ev_per_angstrom": 0.054}, "structure_from_the_learned_potential": {"cubic_cell_side_angstrom": 9.903, "positions_angstrom": {"Al": [[8.847, 1.593, 7.958], [8.595, 4.137, 7.013], [6.266, 0.233, 7.317], [8.486, 3.031, 0.897], [8.249, 8.921, 3.801], [7.335, 5.848, 1.163], [3.784, 4.91, 5.862]], "N": [[2.188, 8.316, 4.478], [6.981, 4.063, 1.03], [2.507, 3.418, 8.47], [0.007, 7.238, 5.965], [5.446, 5.556, 5.221], [0.631, 1.499, 8.664], [0.91, 6.289, 3.292], [7.596, 7.309, 4.36], [9.111, 6.252, 1.094], [6.717, 9.818, 3.147], [3.986, 0.539, 4.406], [4.445, 5.486, 7.603]], "O": [[3.278, 5.061, 2.448], [9.49, 8.717, 2.581], [5.293, 1.032, 1.091], [2.47, 0.48, 1.658], [9.16, 0.216, 4.746], [9.851, 4.38, 8.259], [4.162, 8.465, 0.945], [8.814, 7.948, 8.674], [1.881, 0.617, 6.035], [5.321, 1.639, 7.888], [2.298, 5.688, 5.454], [2.541, 6.038, 9.335], [3.301, 0.317, 9.227], [0.005, 2.724, 3.466], [5.358, 2.781, 3.607], [7.423, 9.384, 0.479], [0.415, 3.399, 0.727], [7.983, 1.637, 1.871], [1.416, 8.426, 8.359], [1.324, 7.782, 1.049], [5.987, 8.72, 8.329], [8.687, 2.501, 6.464], [4.503, 4.152, 0.091], [6.859, 4.283, 7.518], [7.953, 2.369, 9.216], [2.616, 2.626, 3.489], [3.872, 8.986, 6.736], [4.997, 7.988, 4.013], [6.294, 0.12, 5.591], [8.594, 4.944, 5.478], [6.6, 6.842, 9.824], [8.069, 0.135, 7.499], [6.022, 6.052, 2.545], [7.259, 6.654, 6.888], [3.77, 3.083, 5.78]], "Sc": [[1.348, 4.137, 2.756], [3.191, 1.661, 7.549], [0.433, 6.661, 9.27], [5.103, 4.189, 2.096], [6.105, 3.183, 9.101], [9.88, 9.034, 6.968], [1.29, 9.779, 9.84]], "Si": [[0.11, 7.228, 2.099], [6.025, 5.559, 6.852], [3.885, 0.168, 0.867], [3.976, 2.288, 4.326], [3.458, 4.758, 8.879], [6.833, 0.499, 1.584], [7.278, 8.189, 9.242], [0.916, 3.186, 9.015], [2.989, 9.413, 5.473], [6.055, 6.674, 4.073], [5.482, 9.583, 4.269], [1.308, 6.875, 4.877], [8.402, 6.548, 5.63]], "Y": [[8.029, 2.084, 4.35], [1.194, 0.798, 3.629], [3.835, 7.856, 8.579], [3.113, 7.199, 2.507]]}}, "structure_relaxed_by_dft": {"cubic_cell_side_angstrom": 9.903, "positions_angstrom": {"Al": [[8.846, 1.6, 7.915], [8.623, 4.15, 6.992], [6.276, 0.182, 7.329], [8.512, 2.993, 0.894], [8.235, 8.956, 3.852], [7.334, 5.809, 1.185], [3.773, 4.95, 5.868]], "N": [[2.166, 8.372, 4.439], [7.02, 4.022, 1.088], [2.525, 3.423, 8.476], [9.876, 7.32, 5.909], [5.444, 5.571, 5.225], [0.627, 1.489, 8.639], [0.911, 6.285, 3.313], [7.596, 7.289, 4.302], [9.094, 6.293, 1.124], [6.719, 9.858, 3.174], [4.022, 0.561, 4.433], [4.45, 5.476, 7.605]], "O": [[3.259, 5.047, 2.438], [9.518, 8.729, 2.671], [5.319, 1.002, 1.066], [2.504, 0.487, 1.637], [9.122, 0.313, 4.735], [9.865, 4.38, 8.258], [4.157, 8.463, 0.912], [8.784, 7.887, 8.693], [1.922, 0.67, 6.018], [5.346, 1.63, 7.853], [2.313, 5.789, 5.503], [2.578, 6.023, 9.396], [3.311, 0.33, 9.198], [9.855, 2.768, 3.384], [5.317, 2.82, 3.599], [7.393, 9.262, 0.534], [0.433, 3.396, 0.707], [8.03, 1.556, 1.805], [1.418, 8.41, 8.397], [1.296, 7.812, 1.074], [5.988, 8.68, 8.352], [8.65, 2.515, 6.438], [4.541, 4.133, 0.084], [6.889, 4.324, 7.522], [7.979, 2.4, 9.181], [2.568, 2.626, 3.532], [3.845, 8.941, 6.714], [4.975, 7.983, 3.978], [6.312, 9.828, 5.627], [8.624, 4.971, 5.466], [6.587, 6.745, 9.811], [8.078, 0.126, 7.522], [5.989, 6.047, 2.534], [7.257, 6.686, 6.864], [3.76, 3.112, 5.781]], "Sc": [[1.36, 4.169, 2.761], [3.209, 1.689, 7.514], [0.425, 6.642, 9.367], [5.106, 4.187, 2.082], [6.146, 3.187, 9.076], [9.817, 8.956, 7.098], [1.334, 9.809, 9.837]], "Si": [[0.104, 7.25, 2.144], [6.029, 5.58, 6.852], [3.907, 0.165, 0.833], [3.955, 2.305, 4.33], [3.487, 4.761, 8.899], [6.845, 0.454, 1.582], [7.243, 8.11, 9.271], [0.928, 3.176, 9.0], [2.986, 9.433, 5.458], [6.038, 6.674, 4.058], [5.485, 9.564, 4.28], [1.312, 6.931, 4.869], [8.386, 6.568, 5.607]], "Y": [[8.001, 2.14, 4.28], [1.142, 0.807, 3.648], [3.807, 7.837, 8.555], [3.11, 7.21, 2.485]]}}, "run_times": ["a learned potential's quench at 7 K/ps in LAMMPS, 4 melts to a run, 4 runs (398 to 403 atoms): 3,442 to 3,488 s each on 4 vCPUs (Intel Xeon).", "a learned potential's quench of 6 small cells in LAMMPS (78 atoms): 319 s on 4 vCPUs (AMD EPYC).", "r²SCAN relaxation, 6 runs (78 to 83 atoms): 35 to 73 s each on 16 vCPUs (AMD EPYC).", "r²SCAN single point, 6 runs (78 to 83 atoms): 5 to 12 s each on 16 vCPUs (AMD EPYC, Intel Xeon).", "HSE06 single point, 6 runs (78 to 83 atoms): 18 to 28 s each on 16 vCPUs (AMD EPYC, Intel Xeon)."]}